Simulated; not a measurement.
{"formula": "Nb5AlSb2", "space_group": "I4/mcm", "property": "orbital make-up of the electronic states", "method": {"name": "r²SCAN, with Löwdin's projections of the states", "program": "our DFT code", "known_error": "In our tests on 61 crystals, our DFT code and VASP agreed within 0.05 eV on a centre and 1 point on a share nine times in ten, but another choice of orbitals often changes a share by 10 to 60% of itself, and typically moves a centre by 0.1 eV, or by 0.3 for an early metal's d and 0.7 for a metal's p."}, "notes": ["Our DFT code projects the states on free atoms' orbitals, made orthogonal by Löwdin's method, and our own script averages over energy, so counts and shares are approximate.", "A shell's centre is the mean energy of the middle 80% of its filled states, over all its element's atoms, and its marks are the means around their 10% and 90% points. Its count includes its share of the bonds, so a formally empty shell has one too.", "Energies are from the Fermi level, and states are counted down to −17 eV. A shell may have gaps between its marks, so its centre is a mean and needn't be a level. Weight in a distant band can pull a mark far out, and the centre too.", "Densities of states are of both spins, and are converged to about 5%, except beside narrow peaks and in dips. Those at the Fermi level are averaged over about 0.1 eV, so beside a steep edge they take in its tail.", "The rest of the states lies in shells that aren't named, such as most elements' outer s, or in no orbital, as between the atoms. Most metals' empty p shells aren't projected on, so their neighbours' counts and shares take in part of that weight.", "These states are calculated without spin–orbit coupling, which would split Sb 5p."], "structure": {"cell": {"a": 10.597, "c": 5.237}, "sites": [["Nb", "4b", 0, 0.5, 0.25], ["Nb", "16k", 0.0726, 0.2203, 0], ["Al", "4a", 0, 0, 0.25], ["Sb", "8h", 0.1683, 0.6683, 0]], "relaxed_in": "r²SCAN", "starting_structure": "a guess, made by putting other elements into another crystal's structure, and relaxing or resizing it with learned potentials"}, "values": {"filled_shells": {"Nb 4d": {"electrons_per_atom": 4.4, "centre_eV": -2.29, "lower_mark_eV": -5.4, "upper_mark_eV": -0.6}, "Al 3p": {"electrons_per_atom": 2.3, "centre_eV": -3.09, "lower_mark_eV": -6.3, "upper_mark_eV": -1.3}, "Sb 5s": {"electrons_per_atom": 1.4, "centre_eV": -10.84, "lower_mark_eV": -11.6, "upper_mark_eV": -8.0}, "Sb 5p": {"electrons_per_atom": 3.3, "centre_eV": -4.36, "lower_mark_eV": -5.9, "upper_mark_eV": -2.3}}, "states_at_the_fermi_level_per_eV_per_atom": 0.45, "mean_states_per_eV_per_atom_in_ranges_from_the_fermi_level": {"−1.5 to 0 eV": 0.64, "−0.3 to 0 eV": 0.39, "0 to 0.3 eV": 0.54, "0 to 1.5 eV": 0.77}, "shares_at_the_fermi_level_percent": {"Nb 4d": 86, "Sb 5p": 4, "Al 3p": 3, "the rest": 6}, "states_at_the_fermi_level_per_eV_per_atom_of_its_element": {"Nb 4d": 0.62, "Al 3p": 0.11, "Sb 5s": 0.005, "Sb 5p": 0.08}}, "ground_state": {"method": "r²SCAN", "program": "our DFT code", "energy_above_hull_meV_per_atom": 15, "magnetic_order": "none"}, "notes_on_the_results": {"notes": ["Within 1.5 eV of the Fermi level the density of states, per eV and atom and averaged over about 0.1 eV, is highest (1.33) at the lower end of that range. Within 1.5 eV of the Fermi level it is lowest (0.39) at −0.15 eV."]}, "run_times": {"this_property": ["Our DFT code, r²SCAN single point with density of states (16 atoms, 8×8×8 k-mesh, 14×14×14 k-mesh for the density of states): 59 s on 16 vCPUs (AMD EPYC)."]}}